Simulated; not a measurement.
{"material": "amorphous La₄₉Si₄₅Ti₆ oxide", "family": "silicate, aluminate and oxynitride glasses", "design": {"Al": 0, "Mg": 0, "Sr": 0, "La": 49, "Y": 0, "Sc": 0, "Ta": 0, "Ti": 6, "nitrogen": 0}, "nominal_atomic_percent": {"La": 17.79, "Si": 16.33, "Ti": 2.18, "O": 63.7}, "method": "One small cell of this glass, which a learned potential quenched from the melt. r²SCAN in the DFT code relaxed the atoms without spin, in a cell whose volume the potential had set, and HSE06 was run on the result. A gap lies between a cell's highest filled and lowest empty levels at Γ, so tail and defect states count. The formation energy is from the elements' crystals and O₂ and N₂ molecules, with no correction. The quench is many orders of magnitude faster than any real melt's, and the glass has no hydrogen or pores, so a deposited film may be denser or lighter. This composition may crystallise or unmix when it is really melted.", "check_against_measurements": "None of these values has been checked against measurements.", "atoms_in_the_cell": {"La": 14, "O": 51, "Si": 13, "Ti": 2}, "shows_crystalline_order": false, "formation_energy_ev_per_atom": -3.384, "r2scan_gap_ev": 3.832, "hse06_gap_ev": 5.128, "relaxation": {"converged": true, "steps": 7, "energy_change_ev": -0.146, "largest_force_left_ev_per_angstrom": 0.045}, "structure_from_the_learned_potential": {"cubic_cell_side_angstrom": 10.553, "positions_angstrom": {"La": [[1.174, 5.665, 8.62], [8.073, 8.529, 2.606], [8.904, 3.794, 10.365], [4.811, 6.271, 8.606], [1.049, 3.134, 3.027], [2.029, 9.312, 8.058], [2.952, 2.532, 7.818], [9.698, 1.549, 6.699], [8.885, 8.27, 6.602], [5.783, 10.362, 7.385], [3.501, 0.274, 4.497], [2.74, 6.841, 4.974], [7.716, 5.093, 4.134], [4.948, 3.435, 1.303]], "O": [[0.659, 3.653, 7.044], [7.749, 10.506, 5.732], [6.726, 4.08, 6.154], [7.243, 7.361, 4.965], [0.167, 9.794, 6.415], [0.052, 8.109, 8.974], [6.427, 7.909, 7.305], [9.631, 3.715, 4.955], [9.487, 1.151, 9.887], [8.183, 0.171, 1.368], [3.261, 4.687, 8.342], [3.838, 10.132, 0.828], [5.646, 8.242, 0.805], [1.388, 4.903, 4.778], [7.299, 2.73, 1.308], [5.512, 2.375, 7.477], [2.85, 4.464, 1.884], [3.081, 1.614, 2.312], [8.179, 2.74, 8.003], [0.898, 0.917, 4.543], [3.512, 2.803, 5.401], [1.498, 6.604, 2.581], [9.424, 6.569, 3.405], [8.327, 8.513, 10.34], [3.47, 0.281, 6.912], [5.606, 3.784, 3.634], [2.404, 6.433, 0.018], [9.328, 5.995, 9.675], [1.009, 1.049, 8.338], [5.202, 5.627, 0.401], [1.9, 9.047, 4.562], [7.947, 1.584, 3.643], [1.451, 0.697, 0.337], [2.411, 7.216, 7.271], [3.702, 2.003, 10.301], [4.852, 8.839, 5.424], [10.151, 7.524, 1.121], [5.694, 1.29, 4.997], [6.483, 4.527, 8.857], [3.957, 6.831, 2.307], [4.3, 8.841, 9.102], [6.42, 9.955, 3.381], [8.238, 10.13, 8.173], [10.141, 6.021, 6.458], [9.78, 2.277, 1.877], [4.912, 6.243, 5.808], [0.639, 3.147, 9.908], [6.694, 6.467, 2.402], [6.172, 10.437, 9.941], [10.296, 4.843, 1.65], [9.761, 9.258, 4.108]], "Si": [[4.978, 9.427, 10.455], [5.834, 7.585, 5.785], [3.003, 0.99, 0.806], [7.002, 0.476, 4.398], [0.51, 9.891, 4.783], [9.606, 7.528, 10.115], [5.408, 6.783, 1.51], [0.51, 1.537, 9.823], [10.465, 6.327, 2.218], [8.318, 1.649, 2.039], [2.677, 6.044, 1.545], [0.149, 4.625, 5.809], [6.751, 3.454, 7.702]], "Ti": [[8.108, 10.328, 9.953], [5.251, 3.121, 5.264]]}}, "structure_relaxed_by_dft": {"cubic_cell_side_angstrom": 10.553, "positions_angstrom": {"La": [[1.155, 5.636, 8.653], [8.111, 8.529, 2.588], [8.871, 3.8, 10.379], [4.769, 6.288, 8.593], [1.036, 3.128, 3.036], [2.016, 9.315, 8.115], [2.949, 2.541, 7.741], [9.678, 1.558, 6.735], [8.907, 8.218, 6.593], [5.774, 10.378, 7.397], [3.49, 0.236, 4.503], [2.781, 6.83, 5.001], [7.748, 5.07, 4.126], [4.898, 3.408, 1.291]], "O": [[0.673, 3.65, 7.039], [7.737, 0.054, 5.777], [6.757, 4.028, 6.082], [7.247, 7.359, 4.954], [0.168, 9.775, 6.441], [0.064, 8.083, 9.003], [6.469, 7.966, 7.286], [9.647, 3.703, 4.957], [9.467, 1.175, 9.908], [8.21, 0.148, 1.391], [3.249, 4.683, 8.317], [3.824, 10.128, 0.809], [5.631, 8.217, 0.767], [1.398, 4.903, 4.796], [7.274, 2.675, 1.26], [5.478, 2.394, 7.434], [2.824, 4.472, 1.863], [3.081, 1.605, 2.291], [8.135, 2.744, 8.013], [0.915, 0.917, 4.578], [3.512, 2.778, 5.332], [1.514, 6.622, 2.588], [9.471, 6.604, 3.471], [8.342, 8.525, 10.351], [3.457, 0.258, 6.902], [5.637, 3.796, 3.613], [2.444, 6.47, 0.025], [9.304, 5.999, 9.703], [1.005, 1.069, 8.357], [5.212, 5.588, 0.404], [1.885, 9.033, 4.583], [7.926, 1.605, 3.63], [1.434, 0.727, 0.344], [2.413, 7.213, 7.292], [3.698, 1.989, 10.277], [4.846, 8.822, 5.415], [10.148, 7.508, 1.14], [5.663, 1.269, 4.939], [6.456, 4.578, 8.757], [3.997, 6.809, 2.323], [4.307, 8.885, 9.076], [6.482, 9.912, 3.422], [8.28, 10.142, 8.195], [10.118, 6.0, 6.468], [9.768, 2.285, 1.885], [4.933, 6.258, 5.882], [0.587, 3.176, 9.897], [6.738, 6.473, 2.358], [6.182, 10.429, 9.955], [10.272, 4.849, 1.71], [9.73, 9.318, 4.134]], "Si": [[4.971, 9.422, 10.448], [5.853, 7.595, 5.795], [2.993, 0.992, 0.784], [7.016, 0.486, 4.394], [0.507, 9.896, 4.811], [9.614, 7.518, 10.138], [5.425, 6.755, 1.492], [0.487, 1.564, 9.829], [10.483, 6.338, 2.259], [8.31, 1.638, 2.029], [2.69, 6.062, 1.552], [0.152, 4.621, 5.813], [6.724, 3.461, 7.648]], "Ti": [[8.113, 10.322, 9.957], [5.257, 3.081, 5.213]]}}, "run_times": ["a learned potential's quench at 7 K/ps in LAMMPS, 4 melts to a run, 4 runs (397 to 402 atoms): 2,905 to 3,108 s each on 4 vCPUs (AMD EPYC).", "a learned potential's quench of 6 small cells in LAMMPS (80 atoms): 340 s on 4 vCPUs (AMD EPYC).", "r²SCAN relaxation, 6 runs (77 to 80 atoms): 44 to 117 s each on 16 vCPUs (Intel Xeon).", "r²SCAN single point, 6 runs (77 to 80 atoms): 9 to 20 s each on 16 vCPUs (Intel Xeon).", "HSE06 single point, 6 runs (77 to 80 atoms): 23 to 45 s each on 16 vCPUs (Intel Xeon)."]}